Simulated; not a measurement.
{"subject": "Diffusion of the Co vacancy along the coincidence interface of B20 CoSi(001) with Ti(0001)", "series": ["Vacancies, alone or with a guest, diffusing along the coincidence interface of B20 CoSi(001) with Ti(0001), in which the moving element changes", "Diffusion of the Co vacancy along interfaces of CoSi (B20), in which the liner or cap changes"], "method": "Plane-wave PAW r²SCAN, at a cutoff of 510 eV, with no spin–orbit coupling, zero-point energy, tunnelling or entropy. The periodic cell has 204 sites and one defect, 8.8 Å from its images. Its size is fixed, as are the atoms at its second interface, 13.6 Å away through the CoSi and 8.8 Å on the other side. The perfect crystal's cell has 128 sites, and meshes that are about as dense. A learned potential proposed the defect's forms and the hops between them, some of several atoms at once, from 4.5 Å into the CoSi, where heights are negative, to 1.0 Å beyond the interface. An optimiser of ours then relaxed on r²SCAN's forces the forms that might be lowest, and the forms and saddles of the lowest routes, aiming at 0.03 eV/Å, on 3 k-points and with a Gaussian smearing of 0.25 eV. Those runs had no spin. For some lesser hop it found only a path that stays under the route's top, and no saddle. Hops in which atoms pass from site to site in a ring round the cell, or that take an antisite about half its width from the rest of the defect, were left out. Each relaxed hop was traced from end to end, in steps that move no atom by more than about 1 Å, so a short one may have no points but its ends and its top. No frequencies were calculated. Each energy is a single point on 22 k-points, with a search for lower electronic states, extrapolated from a smearing of 0.15 eV. There the program solves a few k-points and interpolates to the rest, and the search's trials take a coarser mesh. The other methods are such single points on r²SCAN's deciding structures, on 22 k-points, scaled to their own volume of CoSi: PBEsol (390 eV, lengths × 1.0007) and RPBE (390 eV, lengths × 1.0174). Lengths, charges and moments are r²SCAN's. A route is a chain of hops that carries the defect on without end, at least partly along the named direction, and its migration barrier is its highest point over that defect's lowest form. Either element could hop into the vacancy, making antisites near it (up to three in the search's starts), so the defect is any such group that lacks one Co atom, and it travels whole. Routes that need a second vacancy are left out. The clean interface has the crystal's composition, and a strongly bound defect may mean that a real one doesn't. Each migration barrier counts from the lowest state in its own cell, so where the interface binds the mover it can have a higher one than the crystal and still carry more.", "known_errors": "In random cases without a gap, a second search, twice as hard and on another potential, changed the easiest direction's value by 0.03 eV on average (2% of the mean value), and by over 0.1 eV in 4 of 32, and the other direction's by 0.02 eV on average (1% of the mean value), and by over 0.1 eV in 3 of 32. In tests, mostly of metals' grain boundaries, a new search in a cell of about twice the area changed the easiest direction's value by 0.15 eV on average (8% of the mean value), and by over 0.1 eV in 7 of 12, and the other direction's by 0.13 eV on average (6% of the mean value), and by over 0.1 eV in 3 of 11. One ordered boundary or interface at 0 K isn't a real one, which is more disordered and has many routes. ", "lab_check": "This sort missed its lab check, of activation energies along wires' interfaces. Differences between liners or caps were off by 0.39 eV, or 128% of their measured size. Real liners and caps are often amorphous, and ours are crystals.", "clean_interface": {"method": "r²SCAN", "surface_cells_of_wire_and_partner": [6, 15], "angle_between_their_shortest_lattice_vectors_deg": 0.0, "wire_strain_percent": 0, "partner_principal_strains_percent": [3.4, -0.5], "wire_thickness_A": 13.6, "partner_thickness_A": 8.8, "wire_atoms_in_a_full_layer": 24, "wire_atoms_added_at_the_interface": 0, "wires_outer_layers": [{"atoms": 24, "spacing_from_the_partners_first_layer_A": 2.34}], "pairs_across_the_interface": {"Co-Ti": {"shortest_A": 2.24, "within_3.43_A": {"pairs_per_nm2": 28.6, "mean_A": 2.86}}, "Si-Ti": {"shortest_A": 2.48, "within_3.25_A": {"pairs_per_nm2": 24.3, "mean_A": 2.77}}}, "work_of_separation_J_m2": 3.89, "work_of_parting_one_layer_within_the_wire_J_m2": 3.43, "partner": "Every layer of it has distorted, by 0.4 to 0.59 Å.", "doubts": ["Some of these results are doubtful; see the notes after them."], "found_by": "learned potentials' searches over translations and the number of the wire's formula units, with the lowest forms relaxed in r²SCAN. The orientation and termination were chosen, and the interface was kept sharp.", "notes_on_the_results": {"doubts": ["It has an electronic state 0.20 eV a cell below the one in which it was relaxed."]}}, "doubts": ["Some of these results are doubtful; see the notes after them."], "in_the_perfect_crystal": [{"defect": "the Co vacancy", "searched": {"PET-OMAT": {"starts": 277, "forms": 119, "paths": 27}, "r²SCAN": {"forms": 8, "paths": 1}}, "forms": [{"form": "A", "emptiest_Co_site_before_it_was_emptied": {"neighbours_A": {"Si": [2.29, 2.31, 2.31, 2.31, 2.4, 2.4, 2.4], "Co": [2.7, 2.7, 2.7, 2.7, 2.7, 2.7]}, "next_atom_beyond_those_A": 3.59, "Voronoi_volume_A3": 10.5}, "nearest_atom_to_that_site_now_A": 2.19, "over_the_lowest_form_eV": {"r²SCAN": 0.0}}, {"form": "B", "antisites": ["Co on Si, 2.4 Å from the empty site", "Si on Co, 2.7 Å from the empty site"], "element_of_the_empty_site": "Co", "emptiest_Co_site_before_it_was_emptied": {"neighbours_A": {"Si": [2.29, 2.31, 2.31, 2.31, 2.4, 2.4, 2.4], "Co": [2.7, 2.7, 2.7, 2.7, 2.7, 2.7]}, "next_atom_beyond_those_A": 3.59, "Voronoi_volume_A3": 10.5}, "nearest_atom_to_that_site_now_A": 2.13, "over_the_lowest_form_eV": {"r²SCAN": 3.42}}, {"form": "C", "antisites": ["Co on Si, 2.4 Å from the empty site", "Si on Co, 2.7 Å from the empty site"], "element_of_the_empty_site": "Co", "emptiest_Co_site_before_it_was_emptied": {"neighbours_A": {"Si": [2.29, 2.31, 2.31, 2.31, 2.4, 2.4, 2.4], "Co": [2.7, 2.7, 2.7, 2.7, 2.7, 2.7]}, "next_atom_beyond_those_A": 3.59, "Voronoi_volume_A3": 10.5}, "nearest_atom_to_that_site_now_A": 2.03, "over_the_lowest_form_eV": {"r²SCAN": 3.43}}, {"form": "D", "antisites": ["Si on Co, 4.5 Å from the empty site"], "element_of_the_empty_site": "Si", "emptiest_Si_site_before_it_was_emptied": {"neighbours_A": {"Co": [2.29, 2.31, 2.31, 2.31, 2.4, 2.4, 2.4], "Si": [2.71, 2.71, 2.71, 2.71, 2.71, 2.71]}, "next_atom_beyond_those_A": 3.59, "Voronoi_volume_A3": 10.6}, "nearest_atom_to_that_site_now_A": 2.33, "over_the_lowest_form_eV": {"r²SCAN": 3.54}}, {"form": "E", "antisites": ["Si on Co, 4.2 Å from the empty site"], "element_of_the_empty_site": "Si", "emptiest_Si_site_before_it_was_emptied": {"neighbours_A": {"Co": [2.29, 2.31, 2.31, 2.31, 2.4, 2.4, 2.4], "Si": [2.71, 2.71, 2.71, 2.71, 2.71, 2.71]}, "next_atom_beyond_those_A": 3.59, "Voronoi_volume_A3": 10.6}, "nearest_atom_to_that_site_now_A": 2.35, "over_the_lowest_form_eV": {"r²SCAN": 3.59}}, {"form": "F", "antisites": ["Co on Si, 2.4 Å from the empty site", "Si on Co, 3.9 Å from the empty site"], "element_of_the_empty_site": "Co", "emptiest_Co_site_before_it_was_emptied": {"neighbours_A": {"Si": [2.29, 2.31, 2.31, 2.31, 2.4, 2.4, 2.4], "Co": [2.7, 2.7, 2.7, 2.7, 2.7, 2.7]}, "next_atom_beyond_those_A": 3.59, "Voronoi_volume_A3": 10.5}, "nearest_atom_to_that_site_now_A": 2.14, "over_the_lowest_form_eV": {"r²SCAN": 3.67}}], "main_hops": [{"hop": 1, "between_forms": ["A", "A"], "atoms_that_move_A": [["Co", 2.61]], "Co_at_the_top": {"neighbours_A": {"Si": [2.07, 2.24, 2.27, 2.29, 2.38], "Co": [2.38]}, "next_atom_beyond_those_A": 2.94, "Voronoi_volume_A3": 12.6, "Bader_charge_e": -0.63, "moment_muB": 0.81}, "top_over_its_two_ends_eV": {"r²SCAN": [3.4, 3.4]}, "top_over_the_lowest_form_eV": {"r²SCAN": 3.4}}], "lowest_route_in_any_direction": {"hops_in_a_repeat": 2, "repeat_A": 4.38, "highest_hop": 1, "migration_barrier_eV": {"r²SCAN": 3.4, "PBEsol": 3.3, "RPBE": 3.02}}}], "at_the_interface": [{"defect": "the Co vacancy", "searched": {"PET-OMAT": {"starts": 807, "forms": 255, "paths": 440}, "r²SCAN": {"forms": 19, "paths": 15, "further_tops_looked_at": 14}}, "forms": [{"form": "A", "emptiest_Co_site_before_it_was_emptied": {"height_A": -1.07, "neighbours_A": {"Ti": [2.24, 2.69], "Si": [2.26, 2.32, 2.34, 2.35, 2.4], "Co": [2.57, 2.61, 2.73]}, "next_atom_beyond_those_A": 3.26, "Voronoi_volume_A3": 11.2}, "nearest_atom_to_that_site_now_A": 1.72, "over_the_lowest_form_eV": {"r²SCAN": 0.0}}, {"form": "B", "emptiest_Co_site_before_it_was_emptied": {"height_A": -4.07, "neighbours_A": {"Si": [2.27, 2.3, 2.31, 2.32, 2.39, 2.4, 2.62], "Co": [2.68, 2.69, 2.7, 2.7, 2.7, 2.7]}, "next_atom_beyond_those_A": 3.52, "Voronoi_volume_A3": 10.7}, "nearest_atom_to_that_site_now_A": 2.17, "over_the_lowest_form_eV": {"r²SCAN": 0.13}}, {"form": "C", "emptiest_Co_site_before_it_was_emptied": {"height_A": -4.1, "neighbours_A": {"Si": [2.29, 2.29, 2.32, 2.32, 2.4, 2.43, 2.44], "Co": [2.63, 2.65, 2.68, 2.69, 2.7, 2.71]}, "next_atom_beyond_those_A": 3.5, "Voronoi_volume_A3": 10.5}, "nearest_atom_to_that_site_now_A": 2.19, "over_the_lowest_form_eV": {"r²SCAN": 0.15}}, {"form": "D", "emptiest_Co_site_before_it_was_emptied": {"height_A": -3.99, "neighbours_A": {"Si": [2.3, 2.31, 2.31, 2.32, 2.4, 2.42, 2.6], "Co": [2.68, 2.69, 2.7, 2.7, 2.71, 2.73]}, "next_atom_beyond_those_A": 3.57, "Voronoi_volume_A3": 10.8}, "nearest_atom_to_that_site_now_A": 2.2, "over_the_lowest_form_eV": {"r²SCAN": 0.17}}, {"form": "E", "emptiest_Co_site_before_it_was_emptied": {"height_A": -3.11, "neighbours_A": {"Si": [2.31, 2.31, 2.33, 2.34, 2.38, 2.4, 2.41], "Co": [2.68, 2.7, 2.71, 2.72, 2.72, 2.75]}, "next_atom_beyond_those_A": 3.63, "Voronoi_volume_A3": 10.6}, "nearest_atom_to_that_site_now_A": 2.14, "over_the_lowest_form_eV": {"r²SCAN": 0.24}}, {"form": "F", "emptiest_Co_site_before_it_was_emptied": {"height_A": -3.98, "neighbours_A": {"Si": [2.29, 2.31, 2.31, 2.32, 2.39, 2.42, 2.52], "Co": [2.69, 2.69, 2.71, 2.72, 2.72, 2.73]}, "next_atom_beyond_those_A": 3.59, "Voronoi_volume_A3": 10.7}, "nearest_atom_to_that_site_now_A": 2.18, "over_the_lowest_form_eV": {"r²SCAN": 0.31}}, {"form": "G", "emptiest_Co_site_before_it_was_emptied": {"height_A": -1.88, "neighbours_A": {"Si": [2.27, 2.29, 2.29, 2.3, 2.38, 2.4], "Co": [2.63, 2.68, 2.68, 2.69, 2.77], "Ti": [2.7]}, "next_atom_beyond_those_A": 3.39, "Voronoi_volume_A3": 10.9}, "nearest_atom_to_that_site_now_A": 2.15, "over_the_lowest_form_eV": {"r²SCAN": 0.37}}, {"form": "H", "emptiest_Co_site_before_it_was_emptied": {"height_A": -1.89, "neighbours_A": {"Si": [2.28, 2.31, 2.33, 2.39, 2.39, 2.5], "Co": [2.57, 2.61, 2.68, 2.71, 2.73], "Ti": [2.77]}, "next_atom_beyond_those_A": 3.57, "Voronoi_volume_A3": 11.4}, "nearest_atom_to_that_site_now_A": 2.18, "over_the_lowest_form_eV": {"r²SCAN": 0.49}}, {"form": "I", "emptiest_Co_site_before_it_was_emptied": {"height_A": -1.07, "neighbours_A": {"Ti": [2.24, 2.69], "Si": [2.26, 2.32, 2.34, 2.35, 2.4], "Co": [2.57, 2.61, 2.73]}, "next_atom_beyond_those_A": 3.26, "Voronoi_volume_A3": 11.2}, "nearest_atom_to_that_site_now_A": 1.37, "host_atoms_well_off_their_sites": 2, "over_the_lowest_form_eV": {"r²SCAN": 0.53}}, {"form": "J", "emptiest_Co_site_before_it_was_emptied": {"height_A": -3.06, "neighbours_A": {"Si": [2.29, 2.3, 2.33, 2.36, 2.42, 2.44, 2.44], "Co": [2.68, 2.69, 2.7, 2.7, 2.72, 2.75]}, "next_atom_beyond_those_A": 3.57, "Voronoi_volume_A3": 10.7}, "nearest_atom_to_that_site_now_A": 2.19, "over_the_lowest_form_eV": {"r²SCAN": 0.55}}, {"form": "K", "emptiest_Co_site_before_it_was_emptied": {"height_A": -1.78, "neighbours_A": {"Si": [2.29, 2.34, 2.34, 2.36, 2.38, 2.43], "Co": [2.69, 2.7, 2.71, 2.75, 2.79], "Ti": [2.79]}, "next_atom_beyond_those_A": 3.19, "Voronoi_volume_A3": 11.5}, "nearest_atom_to_that_site_now_A": 2.18, "over_the_lowest_form_eV": {"r²SCAN": 0.58}}, {"form": "L", "emptiest_Co_site_before_it_was_emptied": {"height_A": -0.93, "neighbours_A": {"Si": [2.27, 2.37, 2.37, 2.39, 2.45], "Ti": [2.34, 2.69, 2.92], "Co": [2.68, 2.69, 2.69]}, "next_atom_beyond_those_A": 3.33, "Voronoi_volume_A3": 11.7}, "nearest_atom_to_that_site_now_A": 1.96, "over_the_lowest_form_eV": {"r²SCAN": 0.59}}, {"form": "M", "emptiest_Co_site_before_it_was_emptied": {"height_A": -1.76, "neighbours_A": {"Si": [2.29, 2.32, 2.35, 2.37, 2.37, 2.42]}, "next_atom_beyond_those_A": 2.67, "Voronoi_volume_A3": 11.5}, "nearest_atom_to_that_site_now_A": 2.18, "over_the_lowest_form_eV": {"r²SCAN": 0.6}}, {"form": "N", "emptiest_Co_site_before_it_was_emptied": {"height_A": -1.76, "neighbours_A": {"Si": [2.29, 2.32, 2.35, 2.37, 2.37, 2.42]}, "next_atom_beyond_those_A": 2.67, "Voronoi_volume_A3": 11.5}, "nearest_atom_to_that_site_now_A": 1.62, "host_atoms_well_off_their_sites": 2, "over_the_lowest_form_eV": {"r²SCAN": 2.5}}], "main_hops": [{"hop": 1, "between_forms": ["L", "K"], "atoms_that_move_A": [["Co", 2.56]], "Co_at_the_top": {"height_A": -0.92, "neighbours_A": {"Si": [2.16, 2.24, 2.67], "Ti": [2.44, 2.48, 2.52]}, "next_atom_beyond_those_A": 2.76, "Voronoi_volume_A3": 13.8, "moment_muB": -0.88}, "top_over_its_two_ends_eV": {"r²SCAN": [1.45, 1.47]}, "top_over_the_lowest_form_eV": {"r²SCAN": 2.04}}, {"hop": 2, "between_forms": ["M", "N"], "atoms_that_move_A": [["Co", 1.57], ["Si", 1.08]], "Co_at_the_top": {"height_A": -2.14, "neighbours_A": {"Si": [2.24, 2.27, 2.32, 2.42, 2.53], "Co": [2.56, 2.63, 2.66]}, "next_atom_beyond_those_A": 3.08, "Voronoi_volume_A3": 13.5, "moment_muB": 1.08}, "top_over_its_two_ends_eV": {"r²SCAN": [1.87, -0.03]}, "top_over_the_lowest_form_eV": {"r²SCAN": 2.47}}, {"hop": 3, "between_forms": ["K", "E"], "atoms_that_move_A": [["Co", 2.67]], "Co_at_the_top": {"height_A": -1.95, "neighbours_A": {"Si": [2.14, 2.24, 2.32, 2.38, 2.46], "Co": [2.5]}, "next_atom_beyond_those_A": 2.76, "Voronoi_volume_A3": 13.0, "moment_muB": -0.69}, "top_over_its_two_ends_eV": {"r²SCAN": [1.93, 2.26]}, "top_over_the_lowest_form_eV": {"r²SCAN": 2.5}}, {"hop": 4, "between_forms": ["H", "L"], "atoms_that_move_A": [["Co", 3.92]], "Co_at_the_top": {"height_A": -0.18, "neighbours_A": {"Si": [2.16, 2.29, 2.42], "Ti": [2.22, 2.55, 2.62, 2.64]}, "next_atom_beyond_those_A": 3.19, "Voronoi_volume_A3": 13.1, "moment_muB": 0.64}, "top_over_its_two_ends_eV": {"r²SCAN": [2.07, 1.97]}, "top_over_the_lowest_form_eV": {"r²SCAN": 2.56}}, {"hop": 5, "between_forms": ["H", "E"], "atoms_that_move_A": [["Co", 2.69], ["Co", 2.61]], "Co_at_the_top": {"height_A": -2.26, "neighbours_A": {"Si": [2.14, 2.17, 2.23, 2.34, 2.52], "Co": [2.38]}, "next_atom_beyond_those_A": 2.87, "Voronoi_volume_A3": 12.5, "moment_muB": 0.32}, "top_over_its_two_ends_eV": {"r²SCAN": [2.08, 2.33]}, "top_over_the_lowest_form_eV": {"r²SCAN": 2.57}}, {"hop": 6, "between_forms": ["N", "J"], "atoms_that_move_A": [["Co", 1.61], ["Si", 1.1]], "Co_at_the_top": {"height_A": -1.76, "neighbours_A": {"Si": [2.2, 2.23, 2.39, 2.46, 2.5], "Co": [2.53]}, "next_atom_beyond_those_A": 2.85, "Voronoi_volume_A3": 13.4, "moment_muB": -1.17}, "top_over_its_two_ends_eV": {"r²SCAN": [0.13, 2.08]}, "top_over_the_lowest_form_eV": {"r²SCAN": 2.62}}, {"hop": 7, "between_forms": ["J", "L"], "atoms_that_move_A": [["Co", 2.64]], "Co_at_the_top": {"height_A": -2.11, "neighbours_A": {"Si": [2.12, 2.2, 2.3, 2.32, 2.52, 2.54], "Co": [2.46]}, "next_atom_beyond_those_A": 2.7, "Voronoi_volume_A3": 12.0, "moment_muB": -0.14}, "top_over_its_two_ends_eV": {"r²SCAN": [2.46, 2.42]}, "top_over_the_lowest_form_eV": {"r²SCAN": 3.01}}], "lowest_route_along_[100]": {"hops_in_a_repeat": 4, "repeat_A": {"[100]": 8.76, "[010]": 0.0}, "highest_hop": 5, "migration_barrier_eV": {"r²SCAN": 2.57, "PBEsol": 2.61, "RPBE": 2.37}}, "lowest_route_along_[010]": {"hops_in_a_repeat": 9, "repeat_A": {"[100]": 4.38, "[010]": 13.15}, "highest_hop": 7, "migration_barrier_eV": {"r²SCAN": 3.01, "PBEsol": 2.92, "RPBE": 2.62}}}], "result": {"in the perfect crystal": {"migration_barrier_eV": {"r²SCAN": 3.4, "PBEsol": 3.3, "RPBE": 3.02}}, "along [100]": {"migration_barrier_eV": {"r²SCAN": 2.57, "PBEsol": 2.61, "RPBE": 2.37}}, "along [010]": {"migration_barrier_eV": {"r²SCAN": 3.01, "PBEsol": 2.92, "RPBE": 2.62}}, "segregation_energy_eV_negative_if_bound": {"r²SCAN": -0.32, "PBEsol": -0.41, "RPBE": -0.33}, "easiest_top_over_the_lowest_state_in_the_perfect_crystal_eV": {"r²SCAN": 2.25, "PBEsol": 2.21, "RPBE": 2.04}, "easiest_direction_less_the_perfect_crystal_eV": {"r²SCAN": -0.82, "PBEsol": -0.69, "RPBE": -0.65}, "agreement": "The methods agree on the sign. In r²SCAN, PBEsol and RPBE the migration barrier is lower along the interface. They span 0.17 eV, or 21% of the largest.", "with_the_segregation_energy_counted": {"about": "That difference plus the segregation energy is the change in the activation energy of the flux that this defect carries, while it's dilute and in equilibrium with the perfect crystal. A strongly bound one soon fills its sites, and then gains less. Another defect may carry more.", "easiest_direction_less_the_perfect_crystal_eV": {"r²SCAN": -1.14, "PBEsol": -1.1, "RPBE": -0.98}, "agreement": "The methods agree on the sign. In r²SCAN, PBEsol and RPBE that flux has a lower activation energy along the interface. They span 0.16 eV, or 14% of the largest."}, "log10_rates": {"about": "The common logarithm of (kT/h) exp(−E/kT), per second, with that migration barrier as E. The prefactor is assumed, and entropies and correlation are left out, so it may be off by a few powers of ten. It's for a defect that is already there.", "at_100_C": {"easiest direction": {"r²SCAN": -21.8, "PBEsol": -22.4, "RPBE": -19.1, "spread": 3.3}, "perfect crystal": {"r²SCAN": -33.0, "PBEsol": -31.7, "RPBE": -27.9, "spread": 5.1}}, "at_400_C": {"easiest direction": {"r²SCAN": -6.1, "PBEsol": -6.4, "RPBE": -4.6, "spread": 1.8}, "perfect crystal": {"r²SCAN": -12.3, "PBEsol": -11.6, "RPBE": -9.5, "spread": 2.8}}}}, "structures": {"of": "the Co vacancy, at the interface, relaxed in r²SCAN", "cell_A": [[8.7644, 0.0, 0.0], [-4.3822, 13.1466, 0.0], [-0.5568, 0.8516, 22.4265]], "interface_at_z_A": 11.21, "symbols": "Si Si Si Si Si Si Si Si Si Si Si Si Ti Ti Ti Ti Ti Ti Ti Ti Ti Ti Ti Ti Ti Ti Ti Co Co Co Co Co Co Co Co Co Co Co Co Si Si Si Si Si Si Si Si Si Si Si Si Si Si Si Si Si Si Si Si Si Si Si Si Si Si Si Si Si Si Si Si Si Si Si Si Si Si Si Si Si Si Si Si Si Si Si Si Si Si Si Si Si Si Si Si Si Si Si Si Ti Ti Ti Ti Ti Ti Ti Ti Ti Ti Ti Ti Ti Ti Ti Ti Ti Ti Ti Ti Ti Ti Ti Ti Ti Ti Ti Ti Ti Ti Ti Ti Ti Ti Ti Ti Ti Ti Ti Ti Ti Ti Ti Ti Ti Co Co Co Co Co Co Co Co Co Co Co Co Co Co Co Co Co Co Co Co Co Co Co Co Co Co Co Co Co Co Co Co Co Co Co Co Co Co Co Co Co Co Co Co Co Co Co Co Co Co Co Co Co Co Co Co Co Co Co", "lowest_form_A": [[4.05, 12.08, 20.9], [-0.18, 3.22, 20.84], [-0.12, 7.79, 20.87], [-0.08, 12.1, 21.04], [4.22, 3.2, 20.8], [4.21, 7.79, 20.78], [2.91, 1.05, 21.5], [2.89, 5.51, 21.49], [2.9, 9.89, 21.76], [7.28, 1.05, 21.77], [-1.48, 5.45, 21.46], [-1.46, 9.91, 21.5], [7.47, 1.51, 19.14], [1.75, 12.11, 19.16], [6.13, 4.07, 19.15], [4.5, 1.36, 18.68], [-1.8, 12.25, 19.23], [4.55, 6.6, 18.52], [2.91, 4.48, 18.99], [1.8, 1.92, 19.11], [4.43, 11.95, 18.45], [3.01, 9.57, 19.14], [1.83, 7.02, 19.18], [0.11, 4.22, 18.52], [0.08, 9.25, 18.67], [-1.33, 6.7, 18.96], [-2.71, 9.28, 19.02], [0.68, 0.98, 20.9], [0.73, 5.45, 20.76], [0.83, 10.0, 20.85], [5.21, 1.1, 20.88], [5.11, 5.56, 20.76], [5.08, 10.06, 20.91], [-2.35, 12.1, 21.82], [2.01, 3.3, 21.65], [2.01, 7.76, 21.72], [1.99, 12.1, 21.92], [6.38, 3.3, 21.73], [-2.36, 7.75, 21.63], [-3.11, 12.55, 0.72], [1.27, 3.79, 0.57], [1.25, 8.18, 0.65], [1.24, 12.56, 0.74], [5.64, 3.8, 0.58], [5.67, 8.19, 0.62], [-1.74, 10.36, 1.49], [2.64, 1.61, 1.43], [2.64, 5.97, 1.4], [2.64, 10.36, 1.55], [7.01, 1.61, 1.46], [-1.76, 5.97, 1.36], [4.84, 11.21, 2.89], [0.45, 2.44, 2.84], [0.44, 6.79, 2.8], [0.44, 11.2, 2.88], [4.82, 2.44, 2.83], [4.84, 6.8, 2.81], [3.46, 0.27, 3.69], [3.47, 4.62, 3.62], [3.48, 9.01, 3.66], [7.84, 0.27, 3.71], [-0.92, 4.62, 3.62], [-0.92, 9.01, 3.65], [-3.1, 12.6, 5.08], [1.28, 3.81, 5.03], [1.28, 8.19, 5.0], [1.28, 12.6, 5.08], [5.66, 3.81, 5.04], [5.67, 8.19, 5.02], [-1.73, 10.42, 5.86], [2.64, 1.65, 5.89], [2.66, 5.99, 5.8], [2.67, 10.41, 5.86], [7.03, 1.64, 5.9], [-1.73, 6.0, 5.82], [4.85, 11.24, 7.3], [0.46, 2.48, 7.3], [0.47, 6.84, 7.15], [0.48, 11.24, 7.24], [4.85, 2.48, 7.3], [4.86, 6.85, 7.22], [-0.91, 13.42, 8.11], [3.5, 4.69, 8.05], [3.53, 9.02, 8.0], [3.48, 13.41, 8.12], [-0.91, 4.67, 8.04], [-0.9, 9.05, 7.97], [-3.07, 12.59, 9.69], [1.31, 3.93, 9.52], [1.38, 8.22, 9.28], [1.29, 12.51, 9.53], [5.67, 3.83, 9.66], [5.73, 8.19, 9.57], [-1.7, 10.26, 10.16], [2.64, 1.64, 10.28], [2.62, 6.2, 10.21], [2.59, 10.23, 10.32], [7.0, 1.63, 10.33], [-1.7, 6.11, 10.17], [7.33, 3.14, 12.51], [1.27, 13.34, 12.06], [5.51, 5.3, 11.97], [4.47, 2.7, 12.06], [-1.48, 13.52, 12.51], [4.13, 8.21, 11.69], [2.9, 5.64, 12.6], [1.37, 3.02, 12.07], [-0.01, 0.47, 12.09], [2.93, 11.13, 12.64], [1.35, 8.18, 11.83], [0.09, 5.57, 11.97], [0.06, 10.73, 12.0], [-1.58, 8.37, 12.27], [-3.19, 11.05, 12.03], [7.22, 1.05, 14.32], [1.11, 12.0, 14.43], [5.56, 4.1, 14.39], [4.57, 1.48, 14.71], [-1.5, 11.54, 14.35], [4.62, 6.8, 14.51], [2.94, 3.66, 14.34], [1.2, 1.52, 14.38], [-4.17, 12.07, 14.69], [2.86, 8.94, 14.23], [1.14, 6.8, 14.3], [0.23, 4.19, 14.6], [0.18, 9.41, 14.61], [-1.52, 6.29, 14.19], [-3.25, 9.4, 14.22], [7.2, 2.99, 16.49], [1.87, 13.53, 16.78], [6.25, 5.6, 16.69], [4.5, 3.47, 16.86], [-1.6, 13.51, 16.58], [4.47, 8.72, 16.73], [2.83, 5.68, 16.37], [1.85, 3.08, 16.71], [0.16, 0.89, 16.8], [2.74, 10.88, 16.46], [1.82, 8.32, 16.72], [0.18, 6.15, 16.72], [0.08, 11.37, 16.89], [-1.61, 8.24, 16.43], [-2.56, 10.87, 16.76], [4.78, 10.35, 0.68], [0.42, 1.55, 0.61], [0.38, 5.92, 0.53], [0.38, 10.28, 0.67], [4.76, 1.53, 0.56], [4.77, 5.95, 0.52], [-0.88, 12.52, 1.56], [3.51, 3.74, 1.46], [3.52, 8.12, 1.52], [3.51, 12.52, 1.59], [-0.87, 3.74, 1.48], [-0.88, 8.12, 1.5], [1.32, 0.32, 2.83], [1.32, 4.66, 2.75], [1.32, 9.04, 2.81], [5.7, 0.31, 2.83], [5.7, 4.67, 2.74], [5.7, 9.04, 2.8], [-1.79, 11.27, 3.73], [2.6, 2.5, 3.71], [2.59, 6.85, 3.67], [2.59, 11.27, 3.75], [6.97, 2.5, 3.71], [-1.79, 6.85, 3.67], [4.8, 10.35, 5.01], [0.4, 1.59, 5.02], [0.4, 5.94, 4.95], [0.4, 10.34, 5.0], [4.79, 1.59, 5.01], [4.8, 5.94, 4.96], [-0.86, 12.56, 5.94], [3.53, 3.77, 5.91], [3.53, 8.15, 5.86], [3.52, 12.55, 5.95], [-0.86, 3.76, 5.91], [-0.86, 8.16, 5.86], [1.34, 0.34, 7.24], [1.35, 4.7, 7.16], [1.36, 9.09, 7.12], [5.73, 0.33, 7.23], [5.72, 4.7, 7.19], [-3.04, 9.08, 7.16], [-1.79, 11.29, 8.11], [2.61, 2.54, 8.14], [2.65, 6.9, 8.0], [2.62, 11.23, 8.12], [6.98, 2.54, 8.18], [-1.77, 6.92, 8.03], [4.78, 10.27, 9.44], [0.4, 1.6, 9.47], [0.43, 6.02, 9.26], [0.44, 10.3, 9.3], [4.78, 1.56, 9.46], [4.81, 6.04, 9.39], [-0.84, 12.5, 10.34], [3.47, 3.99, 10.3], [3.48, 12.41, 10.3], [-0.84, 3.84, 10.31], [-0.7, 8.15, 10.16]], "top_of_the_easiest_route_A": [[4.05, 12.08, 20.9], [-0.18, 3.22, 20.84], [-0.12, 7.79, 20.87], [-0.08, 12.1, 21.04], [4.22, 3.2, 20.8], [4.21, 7.79, 20.78], [2.91, 1.05, 21.5], [2.89, 5.51, 21.49], [2.9, 9.89, 21.76], [7.28, 1.05, 21.77], [-1.48, 5.45, 21.46], [-1.46, 9.91, 21.5], [7.47, 1.51, 19.14], [1.75, 12.11, 19.16], [6.13, 4.07, 19.15], [4.5, 1.36, 18.68], [-1.8, 12.25, 19.23], [4.55, 6.6, 18.52], [2.91, 4.48, 18.99], [1.8, 1.92, 19.11], [4.43, 11.95, 18.45], [3.01, 9.57, 19.14], [1.83, 7.02, 19.18], [0.11, 4.22, 18.52], [0.08, 9.25, 18.67], [-1.33, 6.7, 18.96], [-2.71, 9.28, 19.02], [0.68, 0.98, 20.9], [0.73, 5.45, 20.76], [0.83, 10.0, 20.85], [5.21, 1.1, 20.88], [5.11, 5.56, 20.76], [5.08, 10.06, 20.91], [-2.35, 12.1, 21.82], [2.01, 3.3, 21.65], [2.01, 7.76, 21.72], [1.99, 12.1, 21.92], [6.38, 3.3, 21.73], [-2.36, 7.75, 21.63], [-3.12, 12.51, 0.72], [1.26, 3.76, 0.57], [1.25, 8.15, 0.65], [1.23, 12.53, 0.74], [5.62, 3.77, 0.57], [5.66, 8.17, 0.62], [-1.76, 10.31, 1.49], [2.63, 1.55, 1.42], [2.63, 5.93, 1.39], [2.63, 10.32, 1.55], [7.0, 1.56, 1.46], [-1.76, 5.93, 1.36], [4.83, 11.13, 2.9], [0.44, 2.37, 2.82], [0.43, 6.74, 2.79], [0.43, 11.13, 2.9], [4.81, 2.37, 2.82], [4.83, 6.74, 2.8], [3.45, 0.16, 3.69], [3.45, 4.54, 3.6], [3.46, 8.92, 3.68], [7.82, 0.16, 3.7], [-0.94, 4.54, 3.6], [-0.93, 8.92, 3.66], [-3.12, 12.46, 5.08], [1.26, 3.7, 4.97], [1.26, 8.1, 5.02], [1.25, 12.47, 5.09], [5.63, 3.71, 5.0], [5.64, 8.09, 5.04], [-1.75, 10.28, 5.9], [2.63, 1.49, 5.84], [2.62, 5.9, 5.76], [2.63, 10.27, 5.9], [7.01, 1.49, 5.86], [-1.76, 5.89, 5.8], [4.83, 11.07, 7.33], [0.44, 2.3, 7.18], [0.43, 6.72, 7.15], [0.45, 11.08, 7.32], [4.85, 2.3, 7.32], [4.84, 6.73, 7.24], [-0.91, 13.27, 8.14], [3.48, 4.7, 7.85], [3.47, 8.85, 8.09], [3.47, 13.22, 8.1], [-0.96, 4.48, 7.92], [-0.94, 8.85, 8.07], [-3.08, 12.43, 9.58], [1.24, 3.63, 9.1], [1.27, 7.95, 9.42], [1.32, 12.26, 9.74], [5.61, 3.55, 9.61], [5.69, 7.94, 9.7], [-1.75, 10.08, 10.29], [2.59, 1.33, 10.41], [2.48, 5.64, 10.18], [2.6, 10.07, 10.34], [7.08, 1.47, 10.24], [-1.72, 5.65, 10.04], [7.22, 3.37, 12.28], [1.26, 13.58, 12.05], [5.64, 6.17, 12.01], [4.16, 3.17, 11.79], [-1.36, 13.67, 12.68], [4.34, 8.73, 12.08], [3.01, 6.06, 12.56], [1.41, 3.34, 11.69], [0.08, 0.69, 11.97], [2.97, 11.34, 12.57], [1.33, 8.41, 12.0], [0.03, 5.81, 11.94], [0.09, 10.95, 12.08], [-1.46, 8.59, 12.48], [-3.0, 11.34, 12.14], [7.28, 1.25, 14.29], [1.17, 12.2, 14.44], [5.54, 4.32, 14.22], [4.63, 1.72, 14.64], [-1.44, 11.7, 14.46], [4.64, 6.99, 14.62], [2.89, 3.86, 14.21], [1.22, 1.69, 14.3], [-4.14, 12.25, 14.68], [2.85, 9.14, 14.34], [1.18, 6.92, 14.33], [0.2, 4.29, 14.48], [0.22, 9.56, 14.7], [-1.46, 6.46, 14.26], [-3.18, 9.59, 14.37], [7.19, 3.1, 16.44], [1.89, 13.64, 16.77], [6.25, 5.66, 16.68], [4.5, 3.56, 16.8], [-1.57, 13.63, 16.54], [4.48, 8.8, 16.8], [2.84, 5.75, 16.38], [1.84, 3.18, 16.65], [0.17, 0.98, 16.78], [2.76, 10.98, 16.48], [1.84, 8.38, 16.76], [0.2, 6.19, 16.73], [0.1, 11.46, 16.93], [-1.58, 8.31, 16.48], [-2.54, 10.97, 16.8], [4.78, 10.32, 0.69], [0.42, 1.52, 0.6], [0.38, 5.9, 0.53], [0.37, 10.26, 0.67], [4.75, 1.5, 0.56], [4.77, 5.93, 0.52], [-0.88, 12.47, 1.56], [3.5, 3.69, 1.44], [3.51, 8.08, 1.52], [3.5, 12.47, 1.59], [-0.88, 3.69, 1.46], [-0.89, 8.07, 1.5], [1.32, 0.24, 2.83], [1.31, 4.6, 2.74], [1.3, 8.97, 2.82], [5.69, 0.24, 2.84], [5.68, 4.61, 2.73], [5.69, 8.98, 2.81], [-1.8, 11.16, 3.75], [2.6, 2.4, 3.68], [2.58, 6.78, 3.66], [2.58, 11.17, 3.76], [6.95, 2.4, 3.69], [-1.81, 6.78, 3.67], [4.77, 10.23, 5.03], [0.4, 1.47, 4.97], [0.38, 5.86, 4.92], [0.38, 10.24, 5.03], [4.77, 1.48, 5.0], [4.76, 5.84, 4.95], [-0.88, 12.42, 5.96], [3.52, 3.59, 5.91], [3.5, 8.03, 5.89], [3.52, 12.39, 5.95], [-0.89, 3.64, 5.83], [-0.9, 8.04, 5.88], [1.38, 0.19, 7.2], [1.29, 4.56, 7.05], [1.32, 8.93, 7.19], [5.72, 0.17, 7.22], [5.69, 4.58, 7.12], [-3.06, 8.93, 7.2], [-1.79, 11.09, 8.16], [3.27, 2.87, 8.95], [2.57, 6.72, 8.01], [2.6, 11.08, 8.19], [6.98, 2.34, 8.1], [-1.82, 6.74, 8.05], [4.79, 10.1, 9.48], [0.44, 1.44, 9.31], [0.4, 5.74, 9.19], [0.38, 10.08, 9.44], [4.91, 1.25, 9.51], [-0.9, 12.37, 10.34], [4.76, 5.72, 9.43], [3.44, 7.76, 10.25], [3.56, 12.28, 10.35], [-0.76, 3.57, 10.15], [-0.82, 7.82, 10.29]]}, "notes_on_the_results": {"doubts": ["For the Co vacancy, at the interface: the host can rebuild around it into a structure that is 0.66 eV lower in r²SCAN, at the relaxations' settings. That was set aside, so its forms here are only metastable, and a route through rebuilt ones might have a lower top.", "For the Co vacancy, at the interface: in r²SCAN, the cell without the defect is magnetic, which may be an artefact.", "For the Co vacancy, at the interface: the final single point at its lowest form is magnetic, which lowers it by 0.19 eV in r²SCAN, and it wasn't relaxed in that state.", "For the Co vacancy, at the interface: the final single point at its highest point along [100] is magnetic, which lowers it by 0.19 eV in r²SCAN, and it wasn't relaxed in that state.", "For the Co vacancy, at the interface: the final single point at its highest point along [010] is magnetic, which lowers it by 0.19 eV in r²SCAN, and it wasn't relaxed in that state.", "For the Co vacancy, in the perfect crystal: the final single point at its highest point in any direction may be in another electronic state than the one that was relaxed, or differ by its mesh. Its largest force is 0.56 eV/Å.", "r²SCAN gives CoSi moments here that are probably that functional's error, and which have moved its values at such interfaces by up to about 30%. So the other methods are the better guide."]}, "run_times": ["search for forms and paths on the learned potential PET-OMAT (203 atoms): 6,442 s on 16 vCPUs (AMD EPYC).", "r²SCAN relaxations of forms, paths and saddles in the DFT code, 46 runs (203 atoms): 122 to 10,861 s each on 16 vCPUs (AMD EPYC, Intel Xeon).", "search for forms and paths on the learned potential PET-OMAT, 13 runs (127 to 203 atoms): 3 to 2,126 s each on 8 vCPUs (AMD EPYC).", "r²SCAN single point, with a search for lower electronic states, in the DFT code, 27 runs (127 to 204 atoms): 47 to 846 s each on one H100.", "PBEsol stresses of the perfect crystal, for its lattice, in the DFT code (8 atoms): 11 s on 16 vCPUs (AMD EPYC).", "PBEsol single point, with a search for lower electronic states, in the DFT code, 5 runs (127 to 203 atoms): 19 to 47 s each on one H100.", "RPBE stresses of the perfect crystal, for its lattice, in the DFT code (8 atoms): 11 s on 16 vCPUs (AMD EPYC).", "RPBE single point, with a search for lower electronic states, in the DFT code, 5 runs (203 to 204 atoms): 48 to 68 s each on one H100.", "PBEsol single point, with a search for lower electronic states, in the DFT code, 3 runs (127 to 204 atoms): 18 to 35 s each on one H200.", "r²SCAN relaxations of forms, paths and saddles in the DFT code, 6 runs (127 atoms): 234 to 643 s each on 8 vCPUs (AMD EPYC).", "r²SCAN single point, with a search for lower electronic states, in the DFT code, 3 runs (127 to 128 atoms): 32 to 45 s each on one H200.", "RPBE single point, with a search for lower electronic states, in the DFT code, 3 runs (127 to 128 atoms): 20 to 24 s each on one H200."]}